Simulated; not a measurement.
{"formula": "Y2RhIrGa2", "space_group": "Pmc2_1", "property": "orbital make-up of the electronic states", "method": {"name": "r²SCAN, with Löwdin's projections of the states", "program": "our DFT code", "known_error": "In our tests on 61 crystals, our DFT code and VASP agreed within 0.05 eV on a centre and 1 point on a share nine times in ten, but another choice of orbitals often changes a share by 10 to 60% of itself, and typically moves a centre by 0.1 eV, or by 0.3 for an early metal's d and 0.7 for a metal's p."}, "notes": ["Our DFT code projects the states on free atoms' orbitals, made orthogonal by Löwdin's method, and our own script averages over energy, so counts and shares are approximate.", "A shell's centre is the mean energy of the middle 80% of its filled states, over all its element's atoms, and its marks are the means around their 10% and 90% points. Its count includes its share of the bonds, so a formally empty shell has one too.", "Energies are from the Fermi level, and states are counted down to −12 eV, or −17 for Y 4d, Ga 4s and Ga 4p. A shell may have gaps between its marks, so its centre is a mean and needn't be a level. Weight in a distant band can pull a mark far out, and the centre too.", "Densities of states are of both spins, and are converged to about 5%, except beside narrow peaks and in dips. Those at the Fermi level are averaged over about 0.1 eV, so beside a steep edge they take in its tail.", "The rest of the states lies in shells that aren't named, such as most elements' outer s, or in no orbital, as between the atoms. Most metals' empty p shells aren't projected on, so their neighbours' counts and shares take in part of that weight.", "The d shell of Y is wide enough to take in part of the neighbours' states, so its weight in the filled states and at the Fermi level can be too high.", "These states are calculated without spin–orbit coupling, which would split Ir 5d."], "structure": {"cell": {"a": 4.467, "b": 7.214, "c": 7.065}, "sites": [["Y", "2a", 0, 0.0561, 0], ["Y", "2b", 0.5, 0.4443, 0.0288], ["Rh", "2a", 0, 0.3154, 0.6745], ["Ir", "2b", 0.5, 0.1832, 0.3503], ["Ga", "2a", 0, 0.3539, 0.3152], ["Ga", "2b", 0.5, 0.1451, 0.71]], "relaxed_in": "r²SCAN", "starting_structure": "a guess, made by putting other elements into another crystal's structure, and relaxing or resizing it with learned potentials"}, "values": {"filled_shells": {"Y 4d": {"electrons_per_atom": 2.0, "centre_eV": -2.46, "lower_mark_eV": -6.3, "upper_mark_eV": -0.3}, "Rh 4d": {"electrons_per_atom": 8.4, "centre_eV": -2.42, "lower_mark_eV": -3.9, "upper_mark_eV": -1.2}, "Ir 5d": {"electrons_per_atom": 8.1, "centre_eV": -2.62, "lower_mark_eV": -4.2, "upper_mark_eV": -1.2}, "Ga 4s": {"electrons_per_atom": 1.2, "centre_eV": -6.92, "lower_mark_eV": -8.2, "upper_mark_eV": -2.6}, "Ga 4p": {"electrons_per_atom": 2.2, "centre_eV": -2.78, "lower_mark_eV": -4.8, "upper_mark_eV": -0.3}}, "states_at_the_fermi_level_per_eV_per_atom": 0.66, "mean_states_per_eV_per_atom_in_ranges_from_the_fermi_level": {"−1.5 to 0 eV": 0.61, "−0.3 to 0 eV": 0.71, "0 to 0.3 eV": 0.48, "0 to 1.5 eV": 0.5}, "shares_at_the_fermi_level_percent": {"Y 4d": 37, "Ga 4p": 35, "Ir 5d": 10, "Rh 4d": 10, "Ga 4s": 1, "the rest": 7}, "states_at_the_fermi_level_per_eV_per_atom_of_its_element": {"Y 4d": 0.72, "Rh 4d": 0.41, "Ir 5d": 0.41, "Ga 4s": 0.024, "Ga 4p": 0.68}}, "ground_state": {"method": "r²SCAN", "program": "our DFT code", "energy_above_hull_meV_per_atom": 0, "magnetic_order": "none"}, "notes_on_the_results": {"notes": ["Within 1.5 eV of the Fermi level the density of states, per eV and atom and averaged over about 0.1 eV, is highest (0.88) at −1.35 eV. Within 1.5 eV of the Fermi level it is lowest (0.35) at +0.35 eV."]}, "run_times": {"this_property": ["Our DFT code, r²SCAN single point with density of states (12 atoms, 200 k-points, 1,350-point k-mesh for the density of states): 65 s on 16 vCPUs (AMD EPYC)."]}}